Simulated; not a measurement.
{"material": "P4₂/nmc HfO₂(001) on Cmc2₁ SrBi₂Ta₂O₉(100)", "family": "junctions of semiconductors and insulators", "design": {"substrate": "SrBi2Ta2O9", "film": "HfO2 P4_2/nmc", "fit": 1}, "method": "One abrupt interface between two stoichiometric slabs in vacuum, at 0 K, with the film strained to the substrate. Indices are on the axes of each space group's standard setting. Each crystal was relaxed beforehand in r²SCAN+rVV10 in VASP. The learned potential PET-MAD ranked its faces and endings, and with D3 chose the arrangement, and but for magnetic metals and some other magnets set the film's thinning and inner displacements and each slab's far face, which DFT holds as they are. r²SCAN+rVV10 in our DFT code (PAW, 480 eV, dipole correction) relaxed up to 6 Å on each side of the interface, and the same atoms of each slab alone, for up to three pairs of endings. The values are those of the pair with the highest work of separation less the cost of its two cuts, which is the potential's less what the bare slabs gain in DFT. That pair's bare substrate is then looked up in a table, made once beforehand, of the slabs that this library's calculations relaxed for the same cut of that face. The lowest in the same cell and on the same k-mesh is taken, unless one on another mesh, or in a smaller cell that tiles this one, is clearly lower. Any with more paired anions is passed over. The table's slab is run as it stands, in this cell and on this k-mesh, and here it's 0.13 J/m² lower than the search's own. So the work of separation, the substrate's bare levels and the dipole are that slab's. The bare film is the search's own, and may not be its lowest. The field that carries the joined cell's band edges to the interface is still fitted with the search's own slab. Band edges are those of the unstrained bulk crystals in HSE06, plus any spin–orbit shift, lined up by the atoms' potentials in each slab's middle, and followed to the interface along any field there. The spin–orbit shifts of SrBi₂Ta₂O₉ are HSE06's own, on that build. They're how far the whole zone's edges move, against the mean potential, when the coupling is turned on. The spin–orbit shifts of HfO₂ are from r²SCAN in VASP.", "check_against_measurements": {"summary": "The valence offsets were compared with published measurements on 103 pairs, whatever face was measured, and the conduction offsets on 40, many of them derived from measured gaps. They were 0.91 and 0.93 eV off (root mean square). Half of the valence offsets were within 0.38 eV, but 19 missed by over 1 eV, and the worst by 3.9 eV. Sorted afterwards, those with a face that is said to be made neutral by a partly filled plane, or with a warning of a field, did no better than predicting no change, and those with a gap of over 6 eV were about 1.2 eV off. The work and the dipole are unchecked. About a fifth of the library was added after this comparison: most of its magnets, ordered alloys and semimetals, every crystal of over 24 atoms, and those with Pr, Nd or a noble gas.", "properties": {"valence offset": {"bar": "missed, with a mean error in a change of 0.92 eV, against a bar of 0.35 and 1.76 for predicting no change", "least_change_taken_as_resolved": "0.95 eV"}, "conduction offset": {"bar": "missed, with a mean error in a change of 0.70 eV, against a bar of 0.35 and 1.42 for predicting no change", "least_change_taken_as_resolved": "0.95 eV"}}}, "known_limit": "Our DFT code often warns that a k-mesh, which is shifted off Γ, lacks the crystal's symmetry. For 107 bulk crystals with that warning, the HSE06 gaps were within 0.1 eV of VASP's. Its effect on the slabs is untested.", "warnings": ["Only those faces of SrBi₂Ta₂O₉ that have small cells were tried, so it may have one of lower energy.", "Nothing tests how far the two crystals would react in time, or whether this interface could be grown. Other faces, endings or oxygen contents can give very different values."], "caution": "Some of these results are doubtful; see the notes after them.", "substrate": {"formula": "SrBi2Ta2O9", "space_group": "Cmc2_1", "lattice_lengths_A": [24.755, 5.533, 5.518], "face": "(100)", "cells_in_the_ending": 1, "outer_planes_before_relaxing": "O₂, Bi₂ at 1.3 Å, O₂ at 2.3 Å (the cut goes through a plane of O₄, and leaves it partly filled, with O₂)", "on_the_relaxed_bare_face": "each element's outermost atom lies at a depth of 0.0 Å for O, 0.1 Å for Bi, 4.1 Å for Ta and 6.2 Å for Sr", "hse06_gap_eV": 3.74, "r2scan_rvv10_gap_without_spin_orbit_coupling_eV": 2.9, "spin_orbit_coupling_included": true, "bare_ionisation_energy_eV": null, "bare_electron_affinity_eV": null}, "film": {"formula": "HfO2", "space_group": "P4_2/nmc", "lattice_lengths_A": [3.564, 3.564, 5.152], "face": "(001)", "cells_in_the_ending": 1, "outer_planes_before_relaxing": "O, Hf at 1.0 Å, O at 2.1 Å, O at 2.6 Å", "on_the_relaxed_bare_face": "each element's outermost atom lies at a depth of 0.0 Å for O and 1.0 Å for Hf", "note": "The lattice lengths are the unstrained crystal's, and the bare levels the strained film's.", "hse06_gap_eV": 6.3, "r2scan_rvv10_gap_without_spin_orbit_coupling_eV": 5.16, "spin_orbit_coupling_included": true, "bare_ionisation_energy_eV": 9.09, "bare_electron_affinity_eV": 2.79}, "fit": "5 cells of HfO₂(001) on 2 of SrBi₂Ta₂O₉(100), with [2-10] along [01-1], in 61.1 Å² and 217 atoms; the film is strained by −1.8% and −2.1% in the plane and +1.1% along its normal", "values": {"valence_offset_eV": -0.5, "conduction_offset_eV": 2.07, "work_of_separation_J_per_m2": 1.72, "shortest_distance_across_A": 2.12, "interface_dipole_eV": null, "alignment": "straddling (type I), with the lower conduction edge in SrBi₂Ta₂O₉ and the higher valence edge in SrBi₂Ta₂O₉"}, "standard_errors": {}, "definitions": {"valence_offset_eV": "The film's valence edge less the substrate's.", "conduction_offset_eV": "The film's conduction edge less the substrate's.", "work_of_separation_J_per_m2": "The energy to part the interface into two relaxed slabs, with the film still strained.", "shortest_distance_across_A": "The shortest distance between an atom of the substrate and one of the film.", "interface_dipole_eV": "How far joining raises the film's levels against the substrate's, from where a common vacuum level puts them."}, "search": ["the learned potential PET-MAD, with D3's dispersion, relaxed 32 placings, and has a work of separation of 1.75 J/m² for this one, against its own bare slabs", "SrBi₂Ta₂O₉ ends, before relaxing and in one cell of its face, in O₂, Bi₂ at 1.3 Å, O₂ at 2.3 Å (the cut goes through a plane of O₄, and leaves it partly filled, with O₂)", "HfO₂ ends, before relaxing and in one cell of its face, in O, Hf at 1.0 Å, O at 2.1 Å, O at 2.6 Å"], "other_endings": [], "bonding": "shortest distance across 2.12 Å (O–Bi, the film's atom first); contacts within 1.17 times their covalent radii and 0.7 Å of both atoms' shortest: O–Bi 6.6 per nm² at 2.12–2.26 Å, Hf–O 9.8 per nm² at 2.15–2.80 Å", "structure": {"cell_A": [[5.518, 5.533, 0.0], [-5.518, 5.533, 0.0], [0.0, 0.0, 57.6]], "symbols": "O O Bi Bi O O Ta Ta O O O O Sr Sr O O O O O O Ta Ta O O Bi Bi O O O O Bi Bi O O Ta Ta O O O O Sr Sr O O O O Ta Ta O O O O Bi Bi O O O O Bi Bi O O Ta Ta O O O O Sr Sr O O O O O O Ta Ta O O Bi Bi O O O O Bi Bi O O Ta Ta O O O O Sr Sr O O O O Ta Ta O O O O Bi Bi O O O Hf O O Hf O O Hf O O Hf O O Hf O O Hf O O Hf O O Hf O O Hf O O Hf O O Hf O O Hf O O Hf O O Hf O O Hf O O Hf O O Hf O O Hf O O Hf O O Hf O O Hf O O Hf O O Hf O O Hf O O Hf O O Hf O O Hf O O Hf O O Hf O O Hf O O Hf O O Hf O O Hf O O Hf O O Hf O", "substrate_atoms": 112, "positions_from_the_learned_potential_A": [[-4.12, 5.88, 6.98], [4.15, 5.21, 6.98], [-0.22, 6.48, 8.09], [2.54, 4.6, 8.08], [-2.65, 6.31, 9.39], [0.11, 4.76, 9.39], [-2.68, 6.89, 11.19], [0.07, 4.18, 11.19], [-1.22, 8.24, 11.13], [1.53, 2.82, 11.14], [-4.07, 5.57, 11.65], [4.2, 5.49, 11.65], [2.79, 4.14, 13.27], [0.03, 1.39, 13.27], [0.13, 3.92, 13.27], [-2.63, 7.14, 13.27], [4.17, 5.45, 14.98], [-4.11, 5.62, 14.98], [1.6, 2.88, 15.37], [-1.15, 8.18, 15.37], [0.07, 4.16, 15.37], [-2.69, 6.91, 15.37], [0.15, 4.5, 17.22], [-2.61, 6.57, 17.22], [2.55, 4.32, 18.21], [-0.21, 6.75, 18.21], [1.3, 2.82, 19.42], [-1.46, 8.25, 19.42], [4.06, 5.48, 19.49], [-4.22, 5.59, 19.49], [-0.21, 9.52, 20.7], [-2.97, 7.08, 20.7], [2.91, 3.8, 21.7], [0.15, 1.73, 21.7], [2.83, 4.14, 23.54], [0.07, 1.39, 23.54], [4.36, 5.42, 23.54], [-3.91, 5.65, 23.54], [1.41, 2.85, 23.93], [-1.35, 8.22, 23.93], [-2.73, 6.91, 25.65], [0.03, 4.16, 25.65], [0.13, 1.16, 25.65], [2.89, 4.38, 25.65], [-1.32, 8.25, 27.29], [1.44, 2.84, 27.32], [0.12, 1.41, 27.77], [2.87, 4.14, 27.75], [-3.96, 5.62, 27.63], [4.33, 5.47, 27.75], [0.37, 1.66, 29.62], [2.98, 3.72, 29.58], [-2.98, 7.32, 30.69], [0.22, 9.06, 30.76], [-1.15, 8.0, 32.05], [1.53, 3.28, 31.9], [1.39, 5.88, 6.98], [-1.36, 5.21, 6.98], [-0.22, 0.95, 8.09], [-2.98, 4.6, 8.08], [2.87, 6.31, 9.39], [0.11, 10.29, 9.39], [2.83, 6.89, 11.19], [0.07, 9.71, 11.19], [-1.22, 2.71, 11.13], [1.53, 8.35, 11.14], [1.44, 5.57, 11.65], [-1.31, 5.49, 11.65], [-2.73, 4.14, 13.27], [0.03, 6.92, 13.27], [0.13, 9.46, 13.27], [2.89, 7.14, 13.27], [-1.35, 5.45, 14.98], [1.41, 5.62, 14.98], [1.6, 8.42, 15.37], [-1.15, 2.65, 15.37], [0.07, 9.69, 15.37], [2.83, 6.91, 15.37], [0.15, 10.03, 17.22], [2.91, 6.57, 17.22], [-2.97, 4.32, 18.21], [-0.21, 1.22, 18.21], [1.3, 8.35, 19.42], [-1.46, 2.71, 19.42], [-1.46, 5.48, 19.49], [1.3, 5.59, 19.49], [-0.21, 3.98, 20.7], [2.55, 7.08, 20.7], [-2.61, 3.8, 21.7], [0.15, 7.27, 21.7], [-2.69, 4.14, 23.54], [0.07, 6.93, 23.54], [-1.15, 5.42, 23.54], [1.6, 5.65, 23.54], [1.41, 8.38, 23.93], [-1.35, 2.68, 23.93], [2.79, 6.91, 25.65], [0.03, 9.69, 25.65], [0.13, 6.69, 25.65], [-2.63, 4.38, 25.65], [-1.34, 2.7, 27.49], [1.42, 8.34, 27.33], [0.07, 6.91, 27.71], [-2.7, 4.15, 27.74], [1.55, 5.6, 27.78], [-1.21, 5.44, 27.69], [-0.09, 7.22, 29.56], [-2.95, 3.95, 29.6], [-1.74, 2.48, 30.83], [0.99, 5.22, 31.07], [-1.0, 4.32, 31.58], [1.66, 7.64, 31.71], [0.08, 0.3, 50.62], [-3.78, 5.29, 49.64], [-3.22, 6.94, 48.68], [0.09, 0.31, 47.98], [0.62, 1.97, 46.98], [-3.24, 6.96, 45.96], [0.07, 0.32, 45.38], [-3.79, 5.3, 44.34], [-3.24, 6.96, 43.29], [0.07, 0.32, 42.8], [0.62, 1.98, 41.74], [-3.24, 6.96, 40.69], [0.07, 0.32, 40.19], [-3.79, 5.3, 39.14], [-3.21, 6.95, 38.13], [0.08, 0.31, 37.61], [0.62, 1.96, 36.51], [-3.29, 6.59, 35.64], [-0.04, 0.27, 35.04], [-3.84, 5.34, 34.06], [-3.2, 6.71, 32.85], [-2.12, 4.73, 50.62], [-0.47, 4.18, 49.64], [0.09, 5.84, 48.68], [-2.12, 4.73, 47.98], [-1.59, 6.4, 46.98], [0.07, 5.85, 45.96], [-2.14, 4.75, 45.38], [-0.48, 4.19, 44.34], [0.07, 5.85, 43.29], [-2.14, 4.74, 42.8], [-1.59, 6.4, 41.74], [0.07, 5.85, 40.69], [-2.14, 4.74, 40.19], [-0.48, 4.19, 39.14], [0.08, 5.85, 38.09], [-2.13, 4.72, 37.5], [-1.52, 6.4, 36.52], [-0.07, 5.41, 35.53], [-2.23, 4.36, 34.57], [-0.45, 3.98, 33.77], [0.45, 5.71, 33.05], [-1.02, 8.05, 50.62], [0.63, 7.5, 49.64], [1.19, 9.16, 48.68], [-1.02, 8.05, 47.98], [-0.49, 9.72, 46.98], [1.17, 9.17, 45.96], [-1.03, 8.07, 45.38], [0.62, 7.51, 44.34], [1.17, 9.17, 43.29], [-1.03, 8.06, 42.8], [-0.48, 9.72, 41.74], [1.17, 9.17, 40.69], [-1.03, 8.06, 40.19], [0.62, 7.51, 39.14], [1.17, 9.17, 38.08], [-1.01, 8.06, 37.53], [-0.52, 9.77, 36.56], [1.05, 9.1, 35.46], [-1.13, 7.81, 34.76], [0.56, 7.68, 33.67], [0.69, 9.62, 32.89], [2.29, 6.94, 50.62], [3.95, 6.39, 49.64], [-1.01, 2.52, 48.68], [2.29, 6.95, 47.98], [-2.69, 3.08, 46.98], [-1.03, 2.53, 45.96], [2.28, 6.96, 45.38], [3.93, 6.4, 44.34], [-1.03, 2.53, 43.29], [2.28, 6.96, 42.8], [-2.69, 3.08, 41.74], [-1.03, 2.53, 40.69], [2.28, 6.96, 40.19], [3.93, 6.4, 39.14], [-1.02, 2.52, 38.11], [2.27, 6.94, 37.53], [-2.75, 3.09, 36.48], [-1.09, 2.45, 35.53], [2.07, 6.93, 34.89], [3.79, 6.3, 34.1], [-1.03, 2.16, 32.89], [1.19, 3.62, 50.62], [2.84, 3.07, 49.64], [3.4, 4.73, 48.68], [1.19, 3.63, 47.98], [1.72, 5.29, 46.98], [3.38, 4.75, 45.96], [1.17, 3.64, 45.38], [2.83, 3.08, 44.34], [3.38, 4.74, 43.29], [1.17, 3.64, 42.8], [1.72, 5.3, 41.74], [3.38, 4.74, 40.69], [1.17, 3.64, 40.19], [2.83, 3.08, 39.14], [3.38, 4.74, 38.07], [1.19, 3.62, 37.53], [1.67, 5.3, 36.51], [3.29, 4.6, 35.44], [1.2, 3.23, 34.7], [2.9, 3.15, 33.57], [3.3, 4.97, 32.76]], "relaxed_positions_A": [[-4.12, 5.88, 6.98], [4.15, 5.21, 6.98], [-0.22, 6.48, 8.09], [2.54, 4.6, 8.08], [-2.65, 6.31, 9.39], [0.11, 4.76, 9.39], [-2.68, 6.89, 11.19], [0.07, 4.18, 11.19], [-1.22, 8.24, 11.13], [1.53, 2.82, 11.14], [-4.07, 5.57, 11.65], [4.2, 5.49, 11.65], [2.79, 4.14, 13.27], [0.03, 1.39, 13.27], [0.13, 3.92, 13.27], [-2.63, 7.14, 13.27], [4.17, 5.45, 14.98], [-4.11, 5.62, 14.98], [1.6, 2.88, 15.37], [-1.15, 8.18, 15.37], [0.07, 4.16, 15.37], [-2.69, 6.91, 15.37], [0.15, 4.5, 17.22], [-2.61, 6.57, 17.22], [2.55, 4.32, 18.21], [-0.21, 6.75, 18.21], [1.3, 2.82, 19.42], [-1.46, 8.25, 19.42], [4.06, 5.48, 19.49], [-4.22, 5.59, 19.49], [-0.21, 9.52, 20.7], [-2.97, 7.08, 20.7], [2.91, 3.8, 21.7], [0.15, 1.73, 21.7], [2.83, 4.14, 23.54], [0.07, 1.39, 23.54], [4.36, 5.42, 23.54], [-3.91, 5.65, 23.54], [1.41, 2.85, 23.93], [-1.35, 8.22, 23.93], [-2.73, 6.91, 25.65], [0.03, 4.16, 25.65], [0.13, 1.16, 25.65], [2.89, 4.38, 25.65], [-1.33, 8.24, 27.29], [1.43, 2.84, 27.33], [0.12, 1.41, 27.76], [2.87, 4.14, 27.74], [-3.95, 5.62, 27.64], [4.33, 5.47, 27.75], [0.37, 1.68, 29.62], [2.97, 3.7, 29.57], [-3.0, 7.3, 30.67], [0.22, 9.07, 30.75], [-1.13, 8.0, 32.05], [1.53, 3.28, 31.89], [1.39, 5.88, 6.98], [-1.36, 5.21, 6.98], [-0.22, 0.95, 8.09], [-2.98, 4.6, 8.08], [2.87, 6.31, 9.39], [0.11, 10.29, 9.39], [2.83, 6.89, 11.19], [0.07, 9.71, 11.19], [-1.22, 2.71, 11.13], [1.53, 8.35, 11.14], [1.44, 5.57, 11.65], [-1.31, 5.49, 11.65], [-2.73, 4.14, 13.27], [0.03, 6.92, 13.27], [0.13, 9.46, 13.27], [2.89, 7.14, 13.27], [-1.35, 5.45, 14.98], [1.41, 5.62, 14.98], [1.6, 8.42, 15.37], [-1.15, 2.65, 15.37], [0.07, 9.69, 15.37], [2.83, 6.91, 15.37], [0.15, 10.03, 17.22], [2.91, 6.57, 17.22], [-2.97, 4.32, 18.21], [-0.21, 1.22, 18.21], [1.3, 8.35, 19.42], [-1.46, 2.71, 19.42], [-1.46, 5.48, 19.49], [1.3, 5.59, 19.49], [-0.21, 3.98, 20.7], [2.55, 7.08, 20.7], [-2.61, 3.8, 21.7], [0.15, 7.27, 21.7], [-2.69, 4.14, 23.54], [0.07, 6.93, 23.54], [-1.15, 5.42, 23.54], [1.6, 5.65, 23.54], [1.41, 8.38, 23.93], [-1.35, 2.68, 23.93], [2.79, 6.91, 25.65], [0.03, 9.69, 25.65], [0.13, 6.69, 25.65], [-2.63, 4.38, 25.65], [-1.35, 2.7, 27.49], [1.42, 8.34, 27.34], [0.07, 6.91, 27.71], [-2.71, 4.15, 27.74], [1.56, 5.6, 27.78], [-1.2, 5.43, 27.7], [-0.08, 7.22, 29.56], [-2.95, 3.94, 29.6], [-1.74, 2.48, 30.82], [0.99, 5.23, 31.05], [-0.99, 4.32, 31.58], [1.66, 7.64, 31.7], [0.09, 0.31, 50.6], [-3.77, 5.29, 49.63], [-3.22, 6.95, 48.66], [0.09, 0.31, 47.96], [0.62, 1.98, 46.96], [-3.23, 6.97, 45.94], [0.08, 0.33, 45.37], [-3.79, 5.31, 44.33], [-3.24, 6.97, 43.28], [0.08, 0.33, 42.78], [0.63, 1.99, 41.73], [-3.24, 6.97, 40.67], [0.07, 0.33, 40.18], [-3.79, 5.31, 39.12], [-3.21, 6.96, 38.12], [0.08, 0.32, 37.6], [0.63, 1.96, 36.49], [-3.28, 6.59, 35.63], [-0.04, 0.27, 35.03], [-3.83, 5.34, 34.05], [-3.2, 6.7, 32.84], [-2.12, 4.74, 50.6], [-0.46, 4.19, 49.63], [0.1, 5.85, 48.66], [-2.11, 4.74, 47.96], [-1.58, 6.41, 46.96], [0.08, 5.86, 45.94], [-2.13, 4.76, 45.37], [-0.48, 4.2, 44.33], [0.08, 5.86, 43.28], [-2.13, 4.75, 42.78], [-1.58, 6.41, 41.73], [0.08, 5.86, 40.67], [-2.13, 4.75, 40.18], [-0.48, 4.2, 39.12], [0.09, 5.86, 38.07], [-2.13, 4.72, 37.49], [-1.51, 6.41, 36.51], [-0.07, 5.4, 35.53], [-2.22, 4.35, 34.56], [-0.44, 3.98, 33.75], [0.46, 5.71, 33.04], [-1.01, 8.06, 50.6], [0.64, 7.51, 49.63], [1.2, 9.17, 48.66], [-1.01, 8.06, 47.96], [-0.48, 9.73, 46.96], [1.18, 9.18, 45.94], [-1.03, 8.08, 45.37], [0.63, 7.52, 44.33], [1.18, 9.18, 43.28], [-1.03, 8.07, 42.78], [-0.48, 9.73, 41.73], [1.18, 9.18, 40.67], [-1.03, 8.07, 40.18], [0.63, 7.52, 39.12], [1.18, 9.17, 38.07], [-1.01, 8.06, 37.53], [-0.51, 9.77, 36.55], [1.06, 9.11, 35.45], [-1.12, 7.82, 34.76], [0.56, 7.68, 33.65], [0.71, 9.62, 32.88], [2.3, 6.95, 50.6], [3.95, 6.4, 49.63], [-1.01, 2.53, 48.66], [2.3, 6.95, 47.96], [-2.69, 3.09, 46.96], [-1.03, 2.54, 45.94], [2.28, 6.97, 45.37], [3.94, 6.41, 44.33], [-1.03, 2.54, 43.28], [2.28, 6.97, 42.78], [-2.68, 3.09, 41.73], [-1.03, 2.54, 40.67], [2.28, 6.97, 40.18], [3.94, 6.41, 39.12], [-1.02, 2.53, 38.1], [2.27, 6.95, 37.52], [-2.74, 3.09, 36.46], [-1.09, 2.43, 35.53], [2.07, 6.93, 34.88], [3.8, 6.3, 34.09], [-1.02, 2.15, 32.88], [1.19, 3.63, 50.6], [2.85, 3.08, 49.63], [3.41, 4.74, 48.66], [1.2, 3.63, 47.96], [1.73, 5.3, 46.96], [3.39, 4.76, 45.94], [1.18, 3.65, 45.37], [2.83, 3.09, 44.33], [3.39, 4.75, 43.28], [1.18, 3.65, 42.78], [1.73, 5.31, 41.73], [3.39, 4.75, 40.67], [1.18, 3.65, 40.18], [2.83, 3.09, 39.12], [3.39, 4.75, 38.06], [1.2, 3.62, 37.52], [1.67, 5.3, 36.5], [3.29, 4.6, 35.43], [1.2, 3.23, 34.69], [2.9, 3.14, 33.54], [3.31, 4.97, 32.74]], "largest_force_eV_per_A": 0.045}, "notes_on_the_results": {"warnings": ["SrBi₂Ta₂O₉'s bare levels, and so the dipole, are those of its partly filled plane, and may be far from a real surface's. So may the line-up, where the crystals hardly bond.", "In the slab of HfO₂, the elements' potentials have shifted from the bulk's by amounts that differ by 0.32 eV, and their mean places its edges.", "The joined cell has rearranged, moving an atom of Bi in SrBi₂Ta₂O₉ by 1.8 Å, and another search could end elsewhere.", "Alone, the slab of SrBi₂Ta₂O₉ has rearranged, moving an atom of O by 2.9 Å. Its bare levels are that slab's, and the work is measured against it.", "The method joins the film to the table's slab again only where under 0.5 J/m² of work is left, so this joined cell is the search's own, and may not be the lowest. A lower one would have a higher work, and could have another line-up and dipole.", "The comparison with measurements had each search's own bare slabs and joined cell, so it doesn't test a work that is found this way.", "The comparison with measurements had no search of the whole zone, and took every spin–orbit shift from r²SCAN, so it doesn't test how the edges of SrBi₂Ta₂O₉ are found here."], "why_null": "Values of bare_ionisation_energy_eV, bare_electron_affinity_eV and interface_dipole_eV that aren't known to be sound are left out."}, "run_times": ["structure search with the learned potential PET-MAD and D3 (217 atoms): 571 s on 16 vCPUs (Intel Xeon).", "r²SCAN+rVV10 potentials and edges of a bulk crystal in our DFT code, 2 runs (6 to 28 atoms): 4 to 16 s each on 16 vCPUs (AMD EPYC).", "HSE06 band edges of a bulk crystal in our DFT code (28 atoms): 33 s on 60 vCPUs (AMD EPYC).", "HSE06 band edges of a bulk crystal in our DFT code (6 atoms): 7 s on 16 vCPUs (AMD EPYC).", "r²SCAN+rVV10 relaxation of a slab in our DFT code, 3 runs (105 to 217 atoms): 102 to 548 s each on 16 vCPUs (AMD EPYC).", "r²SCAN+rVV10 single point of a slab in our DFT code (217 atoms): 303 s on 60 vCPUs (Intel Xeon).", "r²SCAN+rVV10 single point of a slab in our DFT code, 2 runs (105 to 112 atoms): 162 to 176 s each on 16 vCPUs (AMD EPYC).", "r²SCAN+rVV10 single point of the table's slab in our DFT code (112 atoms): 239 s on 16 vCPUs (Intel Xeon).", "HSE06 band edges of SrBi₂Ta₂O₉, at listed points and over the zone, in our DFT code (28 atoms): 77 s on 16 vCPUs (AMD EPYC).", "HSE06 band edges of SrBi₂Ta₂O₉ over the zone, without and with spin–orbit coupling, each started from r²SCAN, in our DFT code (28 atoms): 733 s on 16 vCPUs (Intel Xeon).", "HSE06 band edges of HfO₂, at listed points and over the zone, in our DFT code (6 atoms): 7 s on 16 vCPUs (AMD EPYC)."]}